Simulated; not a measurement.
{"formula": "Mn2MoSe4", "space_group": "P1", "property": "altermagnetism and spin splitting", "method": {"name": "r²SCAN", "program": "dft", "known_error": "Its classing of a given order agreed with a second analysis for all 137 antiferromagnets in our tests, so it is as sure as the calculated order and structure."}, "notes": ["These values belong to the calculated collinear order, which may well not be the real one, and another order would have others.", "The remaining notes are on the crystal's structure and ground state.", "Without a U, r²SCAN can turn an insulating sulfide or selenide with moments into a metal, as r²SCAN did GaV₄S₈ in our tests, though most such metals had no gap in HSE06 either.", "r²SCAN can give a metal moments that are too large, or that the real one lacks, and can choose the wrong order."], "caution": "The crystal's structure or ground state is in some doubt; see the notes after the results.", "structure": {"cell": {"a": 6.675, "b": 6.766, "c": 6.888, "alpha": 93.01, "beta": 93.03, "gamma": 92.7}, "sites": [["Mn", "1a", 0, 0, 0], ["Mn", "1a", 0.0477, 0.4019, 0.234], ["Mn", "1a", 0.2521, 0.0463, 0.3801], ["Mn", "1a", 0.9003, 0.1909, 0.5758], ["Mo", "1a", 0.6892, 0.1479, 0.2057], ["Mo", "1a", 0.8738, 0.8307, 0.3326], ["Se", "1a", 0.0825, 0.8837, 0.6508], ["Se", "1a", 0.1906, 0.7424, 0.1581], ["Se", "1a", 0.2212, 0.3732, 0.5507], ["Se", "1a", 0.3186, 0.2178, 0.0705], ["Se", "1a", 0.5927, 0.9778, 0.5221], ["Se", "1a", 0.6797, 0.816, 0.0087], ["Se", "1a", 0.7355, 0.4733, 0.4137], ["Se", "1a", 0.84, 0.3189, 0.9257]], "relaxed_in": "r²SCAN", "starting_structure": "a guess, made by putting other elements into another crystal's structure, and relaxing or resizing it with learned potentials"}, "values": {"is_altermagnet": false, "largest_spin_moment_within_a_sphere_μB": 3.48}, "ground_state": {"method": "r²SCAN", "program": "dft", "energy_above_hull_meV_per_atom": 239, "magnetic_order": "antiferromagnetic"}, "notes_on_the_results": {"notes": ["In the calculated order, spins are opposed in all of the Mn1–Mo1 pairs at 2.77 Å and in all of the Mn4–Mo1 pairs at 2.84 Å. An element's sites are numbered as they come in the structure. The real crystal's pattern can be another.", "It isn't an altermagnet, since a translation takes one spin's atoms to the other's, which makes the two spins' bands the same at every k-point. None of the orders that were searched is one.", "The remaining notes are on the crystal's structure and ground state.", "Against the structure on which the magnetic orders were first compared, the lowest one's relaxation strains the crystal by up to 1.2% and shifts atoms by up to 0.07 Å."]}}